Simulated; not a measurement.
{"material": "I-42d SiO₂(101) on P-3m1 CaCd₂Sb₂(10-11)", "family": "junctions of semiconductors and insulators", "design": {"substrate": "CaCd2Sb2", "film": "SiO2 I-42d", "fit": 1}, "method": "One abrupt interface between two stoichiometric slabs in vacuum, at 0 K, with the film strained to the substrate. Indices are on the axes of each space group's standard setting. Each crystal was relaxed beforehand in r²SCAN+rVV10 in VASP. The learned potential PET-MAD ranked its faces and endings, and with D3 chose the arrangement, and but for magnetic metals and some other magnets set the film's thinning and inner displacements and each slab's far face, which DFT holds as they are. r²SCAN+rVV10 in our DFT code (PAW, 480 eV, dipole correction) relaxed up to 6 Å on each side of the interface, and the same atoms of each slab alone, for up to three pairs of endings. The values are those of the pair with the highest work of separation less the cost of its two cuts, which is the potential's less what the bare slabs gain in DFT. That pair's bare film is then compared, by its shape, with a table, made once beforehand, of the substrates that this library's calculations relaxed for the same cut of its face. Here the most like of them lies clearly above the lowest in a cell that tiles this one, of those with no more paired anions. So the film is also started from that lowest slab, strained to fit, and relaxed and run in the same way as the search's. It ends 0.13 J/m² lower, so the work of separation, the film's bare levels and the dipole are that film's. The field that carries the film's band edges to the interface in the joined cell is still fitted with the search's own film. Band edges are those of the unstrained bulk crystals in HSE06, plus any spin–orbit shift, lined up by the atoms' potentials in each slab's middle, and followed to the interface along any field there. The spin–orbit shifts of CaCd₂Sb₂ are from r²SCAN in VASP.", "check_against_measurements": {"summary": "The valence offsets were compared with published measurements on 103 pairs, whatever face was measured, and the conduction offsets on 40, many of them derived from measured gaps. They were 0.91 and 0.93 eV off (root mean square). Half of the valence offsets were within 0.38 eV, but 19 missed by over 1 eV, and the worst by 3.9 eV. Sorted afterwards, those with a face that is said to be made neutral by a partly filled plane, or with a warning of a field, did no better than predicting no change, and those with a gap of over 6 eV were about 1.2 eV off. The work and the dipole are unchecked. About a fifth of the library was added after this comparison: most of its magnets, ordered alloys and semimetals, every crystal of over 24 atoms, and those with Pr, Nd or a noble gas.", "properties": {"valence offset": {"bar": "missed, with a mean error in a change of 0.92 eV, against a bar of 0.35 and 1.76 for predicting no change", "least_change_taken_as_resolved": "0.95 eV"}, "conduction offset": {"bar": "missed, with a mean error in a change of 0.70 eV, against a bar of 0.35 and 1.42 for predicting no change", "least_change_taken_as_resolved": "0.95 eV"}}}, "known_limit": "Our DFT code often warns that a k-mesh, which is shifted off Γ, lacks the crystal's symmetry. For 107 bulk crystals with that warning, the HSE06 gaps were within 0.1 eV of VASP's. Its effect on the slabs is untested.", "warnings": ["Nothing tests how far the two crystals would react in time, or whether this interface could be grown. Other faces, endings or oxygen contents can give very different values."], "caution": "Some of these results are doubtful; see the notes after them.", "substrate": {"formula": "CaCd2Sb2", "space_group": "P-3m1", "lattice_lengths_A": [4.666, 4.666, 7.579], "face": "(10-11)", "cells_in_the_ending": 1, "outer_planes_before_relaxing": "Cd, Sb at 0.7 Å, Ca at 1.1 Å, Sb at 1.4 Å", "on_the_relaxed_bare_face": "each element's outermost atom lies at a depth of 0.0 Å for Cd, 0.0 Å for Sb and 0.6 Å for Ca", "hse06_gap_eV": 0.58, "r2scan_rvv10_gap_without_spin_orbit_coupling_eV": 0.54, "spin_orbit_coupling_included": true, "bare_ionisation_energy_eV": 3.86, "bare_electron_affinity_eV": 3.28}, "film": {"formula": "SiO2", "space_group": "I-42d", "lattice_lengths_A": [4.886, 4.886, 7.298], "face": "(101)", "cells_in_the_ending": 2, "outer_planes_before_relaxing": "O, Si₂O₂ at 1.6 Å, O₂ at 2.0 Å, Si₂O₂ at 2.5 Å", "on_the_relaxed_bare_face": "each element's outermost atom lies at a depth of 0.0 Å for O and 1.2 Å for Si", "note": "The lattice lengths are the unstrained crystal's, and the bare levels the strained film's.", "hse06_gap_eV": 7.83, "r2scan_rvv10_gap_without_spin_orbit_coupling_eV": 6.53, "spin_orbit_coupling_included": false, "bare_ionisation_energy_eV": 10.07, "bare_electron_affinity_eV": 2.25}, "fit": "4 cells of SiO₂(101) on 2 of CaCd₂Sb₂(10-11), with [010] along [1-210], in 80.1 Å² and 190 atoms; the film is strained by −2.2% and −4.5% in the plane and +0.1% along its normal", "values": {"valence_offset_eV": -5.05, "conduction_offset_eV": 2.2, "work_of_separation_J_per_m2": 0.46, "shortest_distance_across_A": 2.22, "interface_dipole_eV": null, "alignment": "straddling (type I), with the lower conduction edge in CaCd₂Sb₂ and the higher valence edge in CaCd₂Sb₂"}, "standard_errors": {}, "definitions": {"valence_offset_eV": "The film's valence edge less the substrate's.", "conduction_offset_eV": "The film's conduction edge less the substrate's.", "work_of_separation_J_per_m2": "The energy to part the interface into two relaxed slabs, with the film still strained.", "shortest_distance_across_A": "The shortest distance between an atom of the substrate and one of the film.", "interface_dipole_eV": "How far joining raises the film's levels against the substrate's, from where a common vacuum level puts them."}, "search": ["the learned potential PET-MAD, with D3's dispersion, relaxed 32 placings of 2 pairs of endings, and has a work of separation of 1.80 J/m² for this one, against its own bare slabs", "CaCd₂Sb₂ ends, before relaxing and in one cell of its face, in Cd, Sb at 0.7 Å, Ca at 1.1 Å, Sb at 1.4 Å", "SiO₂(101) is made neutral by a partly filled outer plane, and ends, before relaxing and in 2 cells of its face, in O, Si₂O₂ at 1.6 Å, O₂ at 2.0 Å, Si₂O₂ at 2.5 Å"], "other_endings": ["with SiO₂ ending in O, O at 0.4 Å, Si₂O at 0.9 Å, O₂ at 2.5 Å, the search's own cells rank 0.26 J/m² behind in the same DFT, and that pair was taken no further"], "bonding": "shortest distance across 2.22 Å (O–Ca, the film's atom first); contacts within 1.17 times their covalent radii and 0.7 Å of both atoms' shortest: O–Ca 7.5 per nm² at 2.22–2.79 Å, Si–Sb 2.5 per nm² at 2.55 Å", "structure": {"cell_A": [[4.666, 0.0, 0.0], [0.0, 17.178, 0.0], [0.0, 0.0, 60.48]], "symbols": "Cd Sb Ca Sb Cd Cd Sb Ca Sb Cd Cd Sb Ca Sb Cd Cd Sb Ca Sb Cd Cd Sb Ca Sb Cd Cd Sb Ca Sb Cd Cd Sb Ca Sb Cd Cd Sb Ca Sb Cd Cd Sb Ca Sb Cd Cd Sb Ca Sb Cd Cd Sb Ca Sb Cd Cd Sb Ca Sb Cd Cd Sb Ca Sb Cd Cd Sb Ca Sb Cd O Si Si O O O O O O Si Si O O Si Si O O O O O O Si Si O O Si Si O O O O O O Si Si O O Si Si O O O O O O Si Si O O Si Si O O O O O O Si Si O O Si Si O O O O O O Si Si O O Si Si O O O O O O Si Si O O Si Si O O O O O O Si Si O O Si Si O O O O O O Si Si O O Si Si O O O O O O Si Si O", "substrate_atoms": 70, "positions_from_the_learned_potential_A": [[4.66, 2.03, 7.8], [2.33, 3.58, 7.91], [4.66, 5.71, 8.48], [2.33, 7.91, 8.52], [2.33, 0.67, 9.53], [2.34, 3.91, 10.76], [0.0, 5.42, 11.61], [2.33, 7.67, 11.88], [2.33, 1.3, 12.27], [0.0, 2.83, 12.98], [4.67, 5.83, 14.43], [2.33, 7.36, 15.15], [2.33, 0.98, 15.49], [4.67, 3.2, 15.84], [2.33, 4.73, 16.55], [2.33, 7.73, 18.0], [2.33, 0.67, 18.71], [4.67, 2.89, 19.06], [2.33, 5.1, 19.4], [0.0, 6.63, 20.11], [2.33, 1.04, 21.57], [0.0, 2.57, 22.28], [2.33, 4.79, 22.62], [4.67, 7.0, 22.97], [2.33, 8.53, 23.68], [4.67, 2.94, 25.13], [2.37, 4.4, 25.92], [0.08, 6.65, 26.18], [4.62, 0.29, 26.59], [2.3, 1.75, 27.0], [2.69, 5.32, 28.6], [0.34, 6.61, 29.35], [3.26, 16.57, 31.71], [3.18, 2.56, 31.15], [0.8, 4.05, 30.62], [2.33, 10.62, 7.8], [4.66, 12.17, 7.91], [2.33, 14.3, 8.48], [4.66, 16.5, 8.52], [4.66, 9.26, 9.53], [0.0, 12.5, 10.76], [2.33, 14.01, 11.61], [4.67, 16.26, 11.88], [4.67, 9.89, 12.27], [2.33, 11.42, 12.98], [2.33, 14.42, 14.43], [0.0, 15.95, 15.15], [4.67, 9.57, 15.49], [2.33, 11.79, 15.84], [0.0, 13.32, 16.55], [4.67, 16.32, 18.0], [0.0, 9.26, 18.71], [2.33, 11.47, 19.06], [4.67, 13.69, 19.4], [2.33, 15.22, 20.11], [4.67, 9.63, 21.57], [2.33, 11.16, 22.28], [4.67, 13.38, 22.62], [2.33, 15.59, 22.97], [0.0, 17.12, 23.68], [2.33, 11.53, 25.13], [4.64, 12.98, 25.91], [2.26, 15.23, 26.16], [2.38, 8.87, 26.58], [0.04, 10.33, 27.0], [4.31, 13.82, 28.62], [2.0, 15.14, 29.28], [3.4, 7.99, 31.7], [3.93, 11.17, 31.29], [1.62, 12.65, 30.69], [3.68, 15.97, 52.68], [0.43, 2.71, 50.53], [3.1, 15.62, 51.31], [4.08, 1.66, 51.11], [1.97, 14.43, 51.14], [2.3, 16.89, 50.5], [0.05, 4.21, 50.53], [1.84, 2.28, 50.02], [4.23, 15.29, 50.11], [2.95, 1.07, 50.07], [0.78, 14.26, 50.1], [3.71, 1.2, 48.63], [1.37, 14.05, 48.61], [0.82, 13.97, 47.1], [3.16, 1.08, 47.1], [4.34, 4.25, 47.07], [2.01, 17.14, 47.07], [2.53, 2.48, 46.57], [0.2, 15.36, 46.57], [2.01, 13.58, 46.08], [4.34, 0.7, 46.08], [3.16, 3.87, 46.05], [0.82, 16.75, 46.05], [3.73, 3.8, 44.54], [1.4, 16.69, 44.54], [0.82, 16.62, 43.03], [3.16, 3.74, 43.03], [4.34, 15.5, 43.0], [2.01, 2.62, 43.0], [2.53, 13.72, 42.51], [0.2, 0.84, 42.51], [2.01, 16.24, 42.01], [4.34, 3.36, 42.01], [3.16, 15.12, 41.98], [0.82, 2.23, 41.98], [3.73, 15.05, 40.48], [1.4, 2.17, 40.48], [0.82, 2.1, 38.97], [3.16, 14.99, 38.97], [4.34, 0.98, 38.94], [2.01, 13.86, 38.94], [2.53, 16.38, 38.45], [0.2, 3.5, 38.45], [2.0, 1.73, 37.94], [4.34, 14.6, 37.93], [3.15, 0.6, 37.95], [0.83, 13.47, 37.92], [3.69, 0.51, 36.43], [1.42, 13.35, 36.41], [0.98, 13.27, 34.86], [2.91, 0.51, 35.04], [4.6, 3.48, 34.41], [1.59, 16.78, 35.13], [2.52, 1.96, 34.48], [0.27, 14.64, 34.39], [2.27, 4.51, 33.92], [3.88, 16.97, 33.93], [3.19, 3.19, 33.65], [0.66, 16.15, 33.96], [1.17, 16.29, 32.47], [3.68, 7.38, 52.68], [0.43, 11.3, 50.53], [3.1, 7.03, 51.31], [4.08, 10.25, 51.11], [1.97, 5.84, 51.14], [2.3, 8.3, 50.5], [0.05, 12.79, 50.53], [1.84, 10.87, 50.02], [4.23, 6.7, 50.11], [2.95, 9.65, 50.07], [0.78, 5.67, 50.1], [3.71, 9.79, 48.63], [1.37, 5.46, 48.61], [0.82, 5.38, 47.1], [3.16, 9.67, 47.1], [4.34, 12.84, 47.07], [2.01, 8.55, 47.07], [2.53, 11.07, 46.57], [0.2, 6.77, 46.57], [2.01, 4.99, 46.08], [4.34, 9.29, 46.08], [3.16, 12.46, 46.05], [0.82, 8.16, 46.05], [3.73, 12.39, 44.54], [1.4, 8.1, 44.54], [0.82, 8.04, 43.03], [3.16, 12.33, 43.03], [4.34, 6.91, 43.0], [2.01, 11.21, 43.0], [2.53, 5.13, 42.51], [0.2, 9.43, 42.51], [2.01, 7.65, 42.01], [4.34, 11.94, 42.01], [3.16, 6.53, 41.98], [0.82, 10.82, 41.98], [3.73, 6.46, 40.48], [1.4, 10.76, 40.48], [0.82, 10.69, 38.97], [3.16, 6.4, 38.97], [4.34, 9.57, 38.94], [2.01, 5.27, 38.94], [2.53, 7.79, 38.45], [0.2, 12.09, 38.45], [2.0, 10.31, 37.94], [4.34, 6.02, 37.94], [3.15, 9.19, 37.95], [0.82, 4.88, 37.91], [3.75, 9.13, 36.44], [1.32, 4.7, 36.38], [0.93, 4.68, 34.82], [3.02, 9.07, 35.01], [4.58, 12.08, 34.67], [1.74, 8.1, 35.13], [2.56, 10.49, 34.41], [0.25, 6.08, 34.38], [2.25, 13.02, 33.88], [4.05, 8.43, 33.91], [3.3, 11.77, 33.71], [0.78, 7.55, 33.96], [1.36, 7.66, 32.49]], "relaxed_positions_A": [[4.66, 2.03, 7.8], [2.33, 3.58, 7.91], [4.66, 5.71, 8.48], [2.33, 7.91, 8.52], [2.33, 0.67, 9.53], [2.34, 3.91, 10.76], [0.0, 5.42, 11.61], [2.33, 7.67, 11.88], [2.33, 1.3, 12.27], [0.0, 2.83, 12.98], [4.67, 5.83, 14.43], [2.33, 7.36, 15.15], [2.33, 0.98, 15.49], [4.67, 3.2, 15.84], [2.33, 4.73, 16.55], [2.33, 7.73, 18.0], [2.33, 0.67, 18.71], [4.67, 2.89, 19.06], [2.33, 5.1, 19.4], [0.0, 6.63, 20.11], [2.33, 1.04, 21.57], [0.0, 2.57, 22.28], [2.33, 4.79, 22.62], [4.67, 7.0, 22.97], [2.33, 8.53, 23.68], [4.67, 2.94, 25.13], [2.36, 4.42, 25.9], [0.08, 6.68, 26.19], [4.62, 0.29, 26.61], [2.29, 1.76, 26.93], [2.69, 5.3, 28.6], [0.33, 6.56, 29.38], [3.31, 16.6, 31.68], [3.23, 2.58, 31.2], [0.85, 4.05, 30.66], [2.33, 10.62, 7.8], [4.66, 12.17, 7.91], [2.33, 14.3, 8.48], [4.66, 16.5, 8.52], [4.66, 9.26, 9.53], [0.0, 12.5, 10.76], [2.33, 14.01, 11.61], [4.67, 16.26, 11.88], [4.67, 9.89, 12.27], [2.33, 11.42, 12.98], [2.33, 14.42, 14.43], [0.0, 15.95, 15.15], [4.67, 9.57, 15.49], [2.33, 11.79, 15.84], [0.0, 13.32, 16.55], [4.67, 16.32, 18.0], [0.0, 9.26, 18.71], [2.33, 11.47, 19.06], [4.67, 13.69, 19.4], [2.33, 15.22, 20.11], [4.67, 9.63, 21.57], [2.33, 11.16, 22.28], [4.67, 13.38, 22.62], [2.33, 15.59, 22.97], [0.0, 17.12, 23.68], [2.33, 11.53, 25.13], [4.64, 13.01, 25.88], [2.27, 15.26, 26.17], [2.38, 8.88, 26.6], [0.05, 10.35, 26.92], [4.32, 13.81, 28.61], [2.0, 15.09, 29.31], [3.39, 8.03, 31.67], [3.92, 11.19, 31.32], [1.61, 12.64, 30.72], [3.66, 15.98, 52.7], [0.4, 2.72, 50.55], [3.08, 15.63, 51.32], [4.06, 1.67, 51.12], [1.95, 14.44, 51.16], [2.27, 16.9, 50.52], [0.02, 4.22, 50.54], [1.81, 2.29, 50.04], [4.21, 15.3, 50.13], [2.92, 1.08, 50.08], [0.75, 14.27, 50.12], [3.68, 1.21, 48.65], [1.34, 14.06, 48.62], [0.8, 13.98, 47.11], [3.13, 1.09, 47.11], [4.31, 4.26, 47.08], [1.98, 17.15, 47.08], [2.51, 2.49, 46.59], [0.18, 15.37, 46.59], [1.98, 13.59, 46.09], [4.31, 0.71, 46.09], [3.13, 3.88, 46.06], [0.8, 16.76, 46.06], [3.7, 3.81, 44.56], [1.37, 16.7, 44.56], [0.8, 16.63, 43.05], [3.13, 3.75, 43.05], [4.31, 15.51, 43.02], [1.98, 2.63, 43.02], [2.51, 13.73, 42.52], [0.18, 0.85, 42.52], [1.98, 16.25, 42.03], [4.31, 3.37, 42.03], [3.13, 15.13, 42.0], [0.8, 2.24, 42.0], [3.7, 15.06, 40.49], [1.37, 2.18, 40.49], [0.8, 2.11, 38.98], [3.13, 15.0, 38.98], [4.31, 0.99, 38.96], [1.98, 13.87, 38.96], [2.51, 16.39, 38.46], [0.18, 3.51, 38.46], [1.99, 1.74, 37.97], [4.32, 14.61, 37.96], [3.13, 0.61, 37.95], [0.81, 13.48, 37.92], [3.69, 0.51, 36.45], [1.41, 13.36, 36.43], [0.97, 13.27, 34.87], [2.92, 0.49, 35.04], [4.6, 3.46, 34.46], [1.6, 16.75, 35.16], [2.52, 1.95, 34.52], [0.27, 14.64, 34.4], [2.28, 4.5, 33.95], [3.9, 16.97, 33.94], [3.2, 3.18, 33.68], [0.68, 16.15, 33.97], [1.22, 16.31, 32.49], [3.66, 7.39, 52.7], [0.4, 11.31, 50.55], [3.08, 7.04, 51.32], [4.06, 10.26, 51.12], [1.95, 5.85, 51.16], [2.27, 8.31, 50.52], [0.02, 12.8, 50.54], [1.81, 10.88, 50.04], [4.21, 6.71, 50.13], [2.92, 9.66, 50.08], [0.75, 5.68, 50.12], [3.68, 9.8, 48.65], [1.34, 5.47, 48.62], [0.8, 5.39, 47.11], [3.13, 9.68, 47.11], [4.31, 12.85, 47.08], [1.98, 8.56, 47.08], [2.51, 11.08, 46.59], [0.18, 6.78, 46.59], [1.98, 5.0, 46.09], [4.31, 9.3, 46.09], [3.13, 12.47, 46.06], [0.8, 8.17, 46.06], [3.7, 12.4, 44.56], [1.37, 8.11, 44.56], [0.8, 8.04, 43.05], [3.13, 12.34, 43.05], [4.31, 6.92, 43.02], [1.98, 11.22, 43.02], [2.51, 5.14, 42.52], [0.18, 9.44, 42.52], [1.98, 7.66, 42.03], [4.31, 11.95, 42.03], [3.13, 6.54, 42.0], [0.8, 10.83, 42.0], [3.7, 6.47, 40.49], [1.37, 10.77, 40.49], [0.8, 10.7, 38.98], [3.13, 6.41, 38.98], [4.31, 9.58, 38.96], [1.98, 5.28, 38.96], [2.51, 7.8, 38.46], [0.18, 12.1, 38.46], [1.98, 10.32, 37.97], [4.32, 6.03, 37.96], [3.13, 9.2, 37.95], [0.8, 4.89, 37.92], [3.72, 9.12, 36.45], [1.31, 4.71, 36.4], [0.93, 4.68, 34.83], [2.99, 9.06, 35.01], [4.57, 12.07, 34.71], [1.7, 8.1, 35.16], [2.55, 10.49, 34.43], [0.25, 6.07, 34.39], [2.25, 13.01, 33.91], [4.02, 8.41, 33.92], [3.31, 11.76, 33.73], [0.76, 7.54, 33.96], [1.36, 7.67, 32.51]], "largest_force_eV_per_A": 0.037}, "notes_on_the_results": {"warnings": ["The slab of SiO₂ carries a field, by which its levels are put 0.14 eV higher at the interface than in its middle. The values are less sure for that.", "Alone, the slab of SiO₂ has states deep in its gap, as a face that isn't fully reconstructed does. Its bare levels, the dipole and the work may therefore be far from a real surface's, and so may the line-up where the crystals hardly bond.", "The joined cell has rearranged, moving an atom of Ca in CaCd₂Sb₂ by 2.4 Å, and another search could end elsewhere.", "The crystals have begun to react or mix, and the values include that. These atoms have lost at least half of their shortest bonds to their own crystal, and are bonded to the other: 1 Ca of CaCd₂Sb₂ (from Sb to O) and 2 Sb of CaCd₂Sb₂ (from Cd to Si).", "Alone, the slab of SiO₂ has rearranged, moving an atom of Si by 2.2 Å. Its bare levels are that slab's, and the work is measured against it.", "The joined cell is the search's own, and wasn't started again from the lower bare film, so it may not be the lowest. A lower one would have a higher work, and could have another line-up and dipole.", "The comparison with measurements had each search's own bare slabs and joined cell, so it doesn't test a work that is found this way."], "why_null": "Values of interface_dipole_eV that aren't known to be sound are left out."}, "run_times": ["structure search with the learned potential PET-MAD and D3 (190 atoms): 579 s on 16 vCPUs (AMD EPYC).", "r²SCAN+rVV10 potentials and edges of a bulk crystal in our DFT code, 2 runs (5 to 6 atoms): 4 to 6 s each on 16 vCPUs (AMD EPYC).", "HSE06 band edges of a bulk crystal in our DFT code, 2 runs (5 to 6 atoms): 7 to 8 s each on 16 vCPUs (AMD EPYC).", "r²SCAN+rVV10 relaxation of a slab in our DFT code, 5 runs (70 to 190 atoms): 212 to 2,405 s each on 16 vCPUs (AMD EPYC, Intel Xeon).", "r²SCAN+rVV10 single point of a slab in our DFT code, 5 runs (70 to 190 atoms): 99 to 957 s each on 16 vCPUs (Intel Xeon).", "r²SCAN+rVV10 relaxation of the film that starts from the table's slab in our DFT code (120 atoms): 236 s on 16 vCPUs (Intel Xeon).", "r²SCAN+rVV10 single point of the film that starts from the table's slab in our DFT code (120 atoms): 217 s on 16 vCPUs (Intel Xeon).", "HSE06 band edges of CaCd₂Sb₂, at listed points and over the zone, in our DFT code (5 atoms): 13 s on 16 vCPUs (AMD EPYC).", "HSE06 band edges of SiO₂, at listed points and over the zone, in our DFT code (6 atoms): 9 s on 16 vCPUs (AMD EPYC)."]}